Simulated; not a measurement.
{"material": "Pm-3m Sr₃SnO(111) on P3₁21 BiPO₄(0001)", "family": "metals on semiconductors and insulators", "design": {"substrate": "BiPO4", "film": "Sr3SnO", "fit": 1}, "method": "One abrupt interface between two stoichiometric slabs in vacuum, at 0 K, with the film strained to the substrate. Indices are on the axes of each space group's standard setting. Each crystal was relaxed beforehand in r²SCAN+rVV10 in VASP. The learned potential PET-MAD ranked its faces and endings, and with D3 chose the arrangement, and but for magnetic metals and some other magnets set the film's thinning and inner displacements and each slab's far face, which DFT holds as they are. r²SCAN+rVV10 in our DFT code (PAW, 480 eV, dipole correction) relaxed up to 6 Å on each side of the interface, and the same atoms of each slab alone, for up to three pairs of endings. The values are those of the pair with the highest work of separation less the cost of its two cuts, which is the potential's less what the bare slabs gain in DFT. Band edges are those of the unstrained bulk crystals in HSE06, plus any spin–orbit shift, lined up by the atoms' potentials in each slab's middle, and followed to the interface along any field there. The spin–orbit shifts of BiPO₄ are HSE06's own, on that build. They're how far the whole zone's edges move, against the mean potential, when the coupling is turned on.", "check_against_measurements": {"summary": "The barriers were compared with published measurements on 249 pairs, whatever face was measured and with a pair's two barriers related by its measured gap, and were 0.45 eV off for electrons and 0.53 for holes (root mean square), with the largest misses on wide gaps. Their differences between two substrates under one metal beat predicting none, though for electrons only narrowly without the gaps of over 5 eV, but those between two metals on one substrate didn't: they were 0.44 eV off against 0.38, though 70% of those measured at 0.2 eV or more had the right sign. The works were compared with those of 62 pairs, mostly from liquid drops on ceramics or glass and then raised by 28% (the median by which the solid metals' calculated surface energies exceed their liquids' measured surface tensions), and were 0.76 J/m² too high on average, most of all on nitrides, SiC and diamond, and their differences were worse than predicting none (1.04 against 0.54 J/m²). The dipole is unchecked. Where two metals' barriers were calculated to differ by 0.65 eV or more, the measured difference was typically a third of that, so a ranking of metals is the calculation's, and may not hold in real contacts. The 25 electron barriers that were calculated at 0.6 eV or less, with 1.5 eV or more for holes, were 0.5 eV too low on average. About a fifth of the library was added after this comparison: most of its magnets, ordered alloys and semimetals, every crystal of over 24 atoms, and those with Pr, Nd or a noble gas. Eleven electron barriers with those metals, seven of them Cr's, were then 0.77 eV off, or 0.43 without Cr on BN, which was 2.2 eV too low. Three more were stopped unfinished.", "properties": {"electron barrier": {"bar": "missed, with an error in a change of substrate of 0.63 eV, against a bar of 0.40 and 1.31 for predicting no change", "least_change_taken_as_resolved": "0.65 eV"}, "hole barrier": {"bar": "missed, with an error in a change of substrate of 0.80 eV, against a bar of 0.40 and 1.71 for predicting no change", "least_change_taken_as_resolved": "0.8 eV"}}, "failed": {"a barrier's change between two metals on one substrate": "an error of 0.44 eV, against a bar of 0.40 and 0.38 for predicting no change", "work of separation": "an error in a change of 1.04 J/m², against a bar of 0.45 and 0.54 for predicting no change"}}, "known_limit": "Against measurements of liquid metals on crystals with a gap, this method's works of separation did worse than predicting no change. They are those of ideal, clean faces, and can be many times the measured ones, above all on diamond, SiC and nitrides.", "warnings": ["Nothing tests how far the two crystals would react in time, or whether this interface could be grown. Other faces, endings or oxygen contents can give very different values."], "caution": "Some of these results are doubtful; see the notes after them.", "substrate": {"formula": "BiPO4", "space_group": "P3_121", "lattice_lengths_A": [6.953, 6.953, 6.444], "face": "(0001)", "cells_in_the_ending": 2, "outer_planes_before_relaxing": "BiO₄, P₂ at 1.1 Å, Bi₂O₆ at 2.1 Å, O₂ at 2.4 Å", "on_the_relaxed_bare_face": "each element's outermost atom lies at a depth of 0.0 Å for O, 0.0 Å for Bi and 0.6 Å for P", "hse06_gap_eV": 4.91, "r2scan_rvv10_gap_without_spin_orbit_coupling_eV": 4.89, "spin_orbit_coupling_included": true, "bare_ionisation_energy_eV": 8.48, "bare_electron_affinity_eV": 3.57}, "film": {"formula": "Sr3SnO", "space_group": "Pm-3m", "lattice_lengths_A": [5.131, 5.131, 5.131], "face": "(111)", "cells_in_the_ending": 1, "outer_planes_before_relaxing": "Sr₃Sn, O at 1.5 Å, Sr₃Sn at 3.0 Å", "on_the_relaxed_bare_face": "each element's outermost atom lies at a depth of 0.0 Å for Sn, 0.1 Å for Sr and 1.5 Å for O", "note": "The lattice lengths are the unstrained crystal's, and the bare levels the strained film's.", "bare_work_function_eV": 3.02}, "fit": "2 cells of Sr₃SnO(111) on 2 of BiPO₄(0001), with [10-1] along [1-210], in 83.7 Å² and 148 atoms; the film is strained by −4.2% and −4.2% in the plane and +2.0% along its normal", "values": {"electron_barrier_eV": 1.35, "hole_barrier_eV": 3.56, "work_of_separation_J_per_m2": 2.85, "shortest_distance_across_A": 2.42, "interface_dipole_eV": -1.9}, "standard_errors": {"electron_barrier_eV": 0.06, "hole_barrier_eV": 0.06, "interface_dipole_eV": 0.06}, "definitions": {"electron_barrier_eV": "The substrate's conduction edge less the Fermi level.", "hole_barrier_eV": "The Fermi level less the substrate's valence edge.", "work_of_separation_J_per_m2": "The energy to part the interface into two relaxed slabs, with the film still strained.", "shortest_distance_across_A": "The shortest distance between an atom of the substrate and one of the film.", "interface_dipole_eV": "How far joining raises the film's levels against the substrate's, from where a common vacuum level puts them.", "standard_errors": "Rough allowances for tied endings, a field in a slab, charge in r²SCAN's bands or a semimetal's gap on the k-mesh. They aren't statistical, and leave out the method's own error."}, "search": ["the learned potential PET-MAD, with D3's dispersion, relaxed 32 placings of 2 pairs of endings, and has a work of separation of 2.71 J/m² for this one", "BiPO₄(0001) is made neutral by a partly filled outer plane, and ends, before relaxing and in 2 cells of its face, in BiO₄, P₂ at 1.1 Å, Bi₂O₆ at 2.1 Å, O₂ at 2.4 Å", "Sr₃SnO ends, before relaxing and in one cell of its face, in Sr₃Sn, O at 1.5 Å, Sr₃Sn at 3.0 Å"], "other_endings": ["in the same DFT with Sr₃SnO ending in O, Sr₃Sn at 1.5 Å, O at 3.0 Å, which ranks 0.49 J/m² behind: electron barrier 1.73 eV, hole barrier 3.18 eV, dipole −1.87 eV and work of separation 2.36 J/m², with a bare work function of 3.43 eV for Sr₃SnO and O–Bi nearest across (its joined cell's furthest atom, of Bi, moved 2.77 Å; less sure, for a rearranged joined cell, a rearranged bare slab and the start of a reaction or of mixing)"], "bonding": "shortest distance across 2.42 Å (Sr–O, the film's atom first); contacts within 1.17 times their covalent radii and 0.7 Å of both atoms' shortest: Sr–O 17.9 per nm² at 2.42–2.62 Å, Sn–Bi 1.2 per nm² at 2.91 Å, Sr–P 4.8 per nm² at 3.07–3.17 Å, Sr–Bi 1.2 per nm² at 3.12 Å", "structure": {"cell_A": [[3.476, 6.021, 0.0], [-10.429, 6.021, 0.0], [0.0, 0.0, 44.8]], "symbols": "Bi O O O O P P O O O O Bi Bi O O O O P P O O O O Bi Bi O O O O P P O O O O Bi Bi O O O O P P O O O O Bi Bi O O O O P P O O O O Bi Bi O O O O P P O O O O Bi Bi O O O O P P O O O O Bi Bi O O O O P P O O O O Bi Bi O O O O P P O O O O Bi O Sr Sr Sr Sn O Sr Sr Sr Sn O Sr Sr Sr Sn O Sr Sr Sr Sn O Sr Sr Sr Sn O Sr Sr Sr Sn O Sr Sr Sr Sn O Sr Sr Sr Sn", "substrate_atoms": 108, "positions_from_the_learned_potential_A": [[1.59, 2.76, 6.92], [-0.49, 3.24, 6.74], [-4.48, 10.32, 6.97], [-3.02, 3.4, 6.73], [-6.99, 9.99, 6.93], [-1.83, 3.4, 7.59], [-5.7, 9.85, 7.78], [-1.62, 4.7, 8.48], [-5.65, 10.85, 9.01], [-1.83, 2.28, 8.7], [-5.62, 8.47, 8.45], [-0.02, 6.12, 8.78], [-7.05, 5.59, 8.66], [1.3, 3.93, 8.8], [-5.78, 3.88, 8.88], [-1.61, 7.52, 8.92], [-8.64, 7.62, 8.8], [1.5, 2.76, 9.81], [-1.98, 8.72, 9.79], [0.31, 2.48, 10.7], [-3.16, 8.36, 10.7], [-4.31, 3.04, 10.78], [-7.77, 9.04, 10.77], [-1.86, 3.18, 10.78], [-5.29, 9.07, 10.82], [-0.39, 5.38, 10.82], [-7.43, 5.24, 10.9], [1.34, 7.03, 11.1], [-5.66, 6.91, 11.02], [0.47, 6.07, 11.93], [-6.53, 6.01, 11.9], [1.29, 5.07, 12.76], [-5.66, 5.07, 12.76], [-0.44, 6.77, 12.94], [-7.4, 6.77, 12.94], [1.67, 2.89, 12.99], [-1.81, 8.91, 12.99], [-0.87, 3.0, 13.03], [-4.34, 9.02, 13.03], [-3.2, 3.65, 13.22], [-6.68, 9.67, 13.22], [-1.95, 3.38, 14.06], [-5.43, 9.4, 14.06], [-1.56, 4.6, 14.9], [-5.04, 10.62, 14.9], [-2.17, 2.25, 15.09], [-5.64, 8.27, 15.09], [0.14, 6.02, 15.14], [-6.81, 6.02, 15.14], [1.31, 3.77, 15.18], [-5.64, 3.77, 15.18], [-1.56, 7.44, 15.37], [-8.52, 7.44, 15.37], [1.53, 2.65, 16.21], [-1.95, 8.67, 16.21], [0.27, 2.37, 17.05], [-3.2, 8.39, 17.05], [-4.34, 3.02, 17.24], [-7.82, 9.04, 17.24], [-1.81, 3.14, 17.28], [-5.29, 9.16, 17.28], [-0.44, 5.27, 17.33], [-7.4, 5.27, 17.33], [1.29, 6.97, 17.52], [-5.66, 6.97, 17.52], [0.42, 6.02, 18.36], [-6.53, 6.02, 18.36], [1.29, 5.07, 19.2], [-5.66, 5.07, 19.2], [-0.44, 6.77, 19.39], [-7.4, 6.77, 19.39], [1.67, 2.89, 19.43], [-1.81, 8.91, 19.43], [-0.87, 3.0, 19.48], [-4.34, 9.02, 19.48], [-3.2, 3.65, 19.66], [-6.68, 9.67, 19.66], [-1.93, 3.42, 20.5], [-5.46, 9.27, 20.49], [-1.56, 4.68, 21.32], [-5.08, 10.39, 21.49], [-2.11, 2.32, 21.59], [-5.68, 8.01, 21.36], [0.17, 6.03, 21.56], [-6.97, 5.96, 21.51], [1.23, 3.78, 21.65], [-5.48, 3.87, 21.57], [-1.46, 7.52, 21.97], [-8.61, 7.45, 21.69], [-8.89, 8.65, 22.62], [-1.76, 8.85, 22.67], [0.38, 2.31, 23.6], [-3.0, 8.74, 23.58], [-4.1, 3.3, 23.62], [-7.71, 9.02, 23.54], [-1.76, 3.14, 23.77], [-5.4, 8.86, 23.62], [-0.16, 5.1, 23.9], [-5.81, 10.69, 24.85], [1.33, 7.02, 23.99], [-7.42, 6.14, 23.91], [0.46, 6.11, 24.88], [-8.03, 5.53, 25.17], [1.36, 5.39, 25.95], [-7.0, 4.68, 25.94], [-0.61, 6.87, 25.68], [-8.55, 6.58, 26.21], [-4.71, 7.1, 25.96], [-5.18, 4.79, 38.07], [-1.7, 8.82, 37.13], [-6.91, 5.79, 37.13], [-3.44, 5.78, 37.13], [-5.17, 8.8, 36.79], [-1.69, 6.8, 35.47], [-1.69, 4.8, 33.99], [-3.42, 7.8, 33.99], [0.04, 7.8, 34.0], [-5.17, 4.8, 33.84], [-5.19, 8.83, 32.44], [-5.28, 6.74, 31.15], [-3.51, 3.64, 30.93], [-3.42, 9.65, 30.88], [-1.69, 6.72, 31.06], [-5.23, 4.91, 29.56], [-1.76, 9.04, 25.78], [-7.04, 5.78, 28.11], [-3.38, 5.74, 28.38], [-5.53, 8.82, 28.07], [1.78, 4.79, 38.07], [-8.65, 8.82, 37.13], [0.05, 5.79, 37.13], [-6.92, 11.8, 37.13], [-1.7, 2.78, 36.79], [-8.65, 6.8, 35.47], [-5.17, 10.82, 33.99], [0.05, 1.78, 33.99], [-6.91, 7.8, 34.0], [1.78, 4.8, 33.84], [-1.7, 2.8, 32.4], [1.84, 6.78, 31.01], [-6.98, 9.83, 30.77], [0.06, 3.73, 30.64], [-8.66, 6.77, 30.98], [1.76, 5.07, 29.35], [1.62, 2.93, 25.74], [0.01, 6.1, 27.97], [3.3, 5.89, 27.47], [-1.64, 3.02, 27.58]], "relaxed_positions_A": [[1.59, 2.76, 6.92], [-0.49, 3.24, 6.74], [-4.48, 10.32, 6.97], [-3.02, 3.4, 6.73], [-6.99, 9.99, 6.93], [-1.83, 3.4, 7.59], [-5.7, 9.85, 7.78], [-1.62, 4.7, 8.48], [-5.65, 10.85, 9.01], [-1.83, 2.28, 8.7], [-5.62, 8.47, 8.45], [-0.02, 6.12, 8.78], [-7.05, 5.59, 8.66], [1.3, 3.93, 8.8], [-5.78, 3.88, 8.88], [-1.61, 7.52, 8.92], [-8.64, 7.62, 8.8], [1.5, 2.76, 9.81], [-1.98, 8.72, 9.79], [0.31, 2.48, 10.7], [-3.16, 8.36, 10.7], [-4.31, 3.04, 10.78], [-7.77, 9.04, 10.77], [-1.86, 3.18, 10.78], [-5.29, 9.07, 10.82], [-0.39, 5.38, 10.82], [-7.43, 5.24, 10.9], [1.34, 7.03, 11.1], [-5.66, 6.91, 11.02], [0.47, 6.07, 11.93], [-6.53, 6.01, 11.9], [1.29, 5.07, 12.76], [-5.66, 5.07, 12.76], [-0.44, 6.77, 12.94], [-7.4, 6.77, 12.94], [1.67, 2.89, 12.99], [-1.81, 8.91, 12.99], [-0.87, 3.0, 13.03], [-4.34, 9.02, 13.03], [-3.2, 3.65, 13.22], [-6.68, 9.67, 13.22], [-1.95, 3.38, 14.06], [-5.43, 9.4, 14.06], [-1.56, 4.6, 14.9], [-5.04, 10.62, 14.9], [-2.17, 2.25, 15.09], [-5.64, 8.27, 15.09], [0.14, 6.02, 15.14], [-6.81, 6.02, 15.14], [1.31, 3.77, 15.18], [-5.64, 3.77, 15.18], [-1.56, 7.44, 15.37], [-8.52, 7.44, 15.37], [1.53, 2.65, 16.21], [-1.95, 8.67, 16.21], [0.27, 2.37, 17.05], [-3.2, 8.39, 17.05], [-4.34, 3.02, 17.24], [-7.82, 9.04, 17.24], [-1.81, 3.14, 17.28], [-5.29, 9.16, 17.28], [-0.44, 5.27, 17.33], [-7.4, 5.27, 17.33], [1.29, 6.97, 17.52], [-5.66, 6.97, 17.52], [0.42, 6.02, 18.36], [-6.53, 6.02, 18.36], [1.29, 5.07, 19.2], [-5.66, 5.07, 19.2], [-0.44, 6.77, 19.39], [-7.4, 6.77, 19.39], [1.67, 2.89, 19.43], [-1.81, 8.91, 19.43], [-0.87, 3.0, 19.48], [-4.34, 9.02, 19.48], [-3.2, 3.65, 19.66], [-6.68, 9.67, 19.66], [-1.94, 3.4, 20.53], [-5.44, 9.35, 20.49], [-1.55, 4.68, 21.29], [-5.07, 10.59, 21.34], [-2.14, 2.28, 21.56], [-5.66, 8.18, 21.47], [0.16, 6.06, 21.57], [-6.97, 6.03, 21.58], [1.26, 3.75, 21.65], [-5.56, 3.85, 21.57], [-1.47, 7.52, 21.93], [-8.67, 7.42, 21.68], [-8.92, 8.62, 22.62], [-1.79, 8.84, 22.67], [0.39, 2.34, 23.64], [-3.03, 8.64, 23.55], [-4.16, 3.28, 23.63], [-7.68, 8.9, 23.51], [-1.77, 3.16, 24.0], [-5.39, 9.12, 23.63], [-0.22, 5.1, 23.93], [-6.14, 10.73, 25.25], [1.21, 7.03, 24.01], [-7.83, 5.89, 23.89], [0.37, 6.12, 24.92], [-8.27, 5.49, 25.28], [1.29, 5.41, 25.96], [-7.21, 4.58, 25.94], [-0.71, 6.85, 25.72], [-8.52, 6.67, 26.27], [-4.85, 7.03, 25.69], [-5.12, 4.76, 37.94], [-1.64, 8.78, 37.01], [-6.85, 5.76, 37.01], [-3.38, 5.75, 37.0], [-5.11, 8.76, 36.66], [-1.63, 6.77, 35.34], [-1.63, 4.77, 33.87], [-3.36, 7.77, 33.87], [0.1, 7.77, 33.87], [-5.11, 4.76, 33.72], [-5.12, 8.79, 32.31], [-5.15, 6.69, 31.02], [-3.4, 3.6, 30.72], [-3.32, 9.61, 30.77], [-1.63, 6.67, 30.96], [-5.15, 4.86, 29.45], [-1.9, 9.0, 25.73], [-7.01, 5.75, 28.08], [-3.38, 5.73, 28.12], [-5.34, 8.67, 28.06], [1.84, 4.76, 37.94], [-8.59, 8.78, 37.01], [0.11, 5.76, 37.01], [-6.86, 11.77, 37.0], [-1.64, 2.74, 36.66], [-8.59, 6.77, 35.34], [-5.11, 10.79, 33.87], [0.11, 1.75, 33.87], [-6.85, 7.77, 33.87], [1.84, 4.76, 33.72], [-1.63, 2.76, 32.26], [1.9, 6.71, 30.94], [-6.89, 9.78, 30.63], [0.13, 3.66, 30.47], [-8.57, 6.72, 30.94], [1.81, 5.01, 29.29], [1.74, 2.99, 25.72], [0.03, 6.13, 27.97], [3.29, 5.84, 27.39], [-1.58, 3.02, 27.46]], "largest_force_eV_per_A": 0.221}, "notes_on_the_results": {"warnings": ["BiPO₄'s bare levels, and so the dipole, are those of its partly filled plane, and may be far from a real surface's. So may the line-up, where the crystals hardly bond.", "Sr₃SnO has few states at its Fermi level, which its faces, strain or doping can therefore move, and it's calculated without spin–orbit coupling. On this k-mesh its slab shows a gap of 0.11 eV, within which that level is unsure, and the standard errors allow half of it.", "The joined cell has rearranged, moving an atom of Bi in BiPO₄ by 3.6 Å and an atom of Sr in Sr₃SnO by 2.1 Å, and another search could end elsewhere.", "The crystals have begun to react or mix, and the values include that. These atoms have lost at least half of their shortest bonds to their own crystal, and are bonded to the other: 1 Bi of BiPO₄ (from O to Sn) and 2 Sr of Sr₃SnO (from O to O).", "Alone, the slab of BiPO₄ has rearranged, moving an atom of O by 2.3 Å. Its bare levels are that slab's, and the work is measured against it.", "The comparison with measurements had no search of the whole zone, and took every spin–orbit shift from r²SCAN, so it doesn't test how the edges of BiPO₄ are found here."]}, "run_times": ["structure search with the learned potential PET-MAD and D3 (148 atoms): 571 s on 16 vCPUs (AMD EPYC).", "r²SCAN+rVV10 potentials and edges of a bulk crystal in our DFT code (18 atoms): 7 s on 16 vCPUs (AMD EPYC).", "HSE06 band edges of a bulk crystal in our DFT code (18 atoms): 23 s on 16 vCPUs (AMD EPYC).", "r²SCAN+rVV10 relaxation of a slab in our DFT code, 5 runs (40 to 148 atoms): 42 to 1,796 s each on 16 vCPUs (Intel Xeon).", "r²SCAN+rVV10 single point of a slab in our DFT code, 3 runs (108 to 148 atoms): 111 to 690 s each on 60 vCPUs (AMD EPYC, Intel Xeon).", "r²SCAN+rVV10 single point of a slab in our DFT code, 2 runs (40 atoms): 200 to 286 s each on 16 vCPUs (Intel Xeon).", "HSE06 band edges of BiPO₄, at listed points and over the zone, in our DFT code (18 atoms): 28 s on 16 vCPUs (AMD EPYC).", "HSE06 band edges of BiPO₄ over the zone, without and with spin–orbit coupling, each started from r²SCAN, in our DFT code (18 atoms): 442 s on 16 vCPUs (Intel Xeon)."]}